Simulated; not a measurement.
{"reaction": "Ni(tmeda)ClF + HF → Ni(tmeda)F2 + HCl", "what": "Protolysis in the gas: the F of HF takes the place of Cl on Ni, and that leaves with its H.", "abbreviations": {"tmeda": "tetramethylethylenediamine, C6H16N2"}, "about": "One reaction of two uncharged molecules in the gas. The first is a precursor for atomic layer or chemical vapour deposition, a fragment of one or the product of its earlier exchanges, and the other a co-reactant, etchant, by-product or radical that it may meet. Such reactions run where doses overlap, and are only analogues of those on a surface. The reaction was listed by rule, so the same pair may react faster in another way, and its molecules may never have been made. Each is taken as a monomer, though some, such as BH3 and many of Al's, dimerise. Formulas show which atoms are joined, and no multiple bonds.", "method": {"program": "PySCF 2.15.1, in Gaussian basis sets with density fitting. Elements beyond Kr have scalar-relativistic core potentials, and lighter ones no relativity.", "search": "The learned potential OrbMol-v2 searched each molecule's shapes, conformers and spins. It sought the path from random guesses with the bonds half made, and by drawing the free molecules together, and followed each saddle down on both sides. Isomers of one complex are taken to interconvert freely.", "structures": "The lowest few forms of each molecule and the lowest path's saddles were relaxed in ωB97X-D3(BJ), in def2-TZVP with def2-SVP on C and H. So were that path's intermediates, and the reactants' complex and the deepest one where the potential binds them by over 34 kJ/mol, in one whole spin. That functional also gave the harmonic vibrations (by finite differences), the dipoles, the Mayer bond orders and the Hirshfeld charges, whose free atoms are spherical, spin-restricted Hartree–Fock ones.", "energies": "Single points on those structures in def2-TZVPD, with no counterpoise correction. ωB97M-V is the main method, and each molecule has the spin that is lowest in it. Open shells are unrestricted, and so is a singlet saddle, pair's complex or molecule with a partly filled d shell, where ωB97X-D3(BJ) finds that lower. Those states were tested for stability only in that functional, from which the others start. The d⁰ molecules of Cr, Ru and Os were tested too, unless a doubt says otherwise, but are taken as open shells only where all four functionals prefer that by 8 kJ/mol or more, since exact exchange favours it. Other singlet molecules are restricted and untested. r²SCAN has no exact exchange, and usually puts barriers too low. Spin–orbit coupling is left out, but for the levels of free O, OH and halogen atoms, which are from separate first-order PBE0 runs in our DFT code.", "thermal_terms": "Ideal gases at 1 bar, of rigid rotors with unscaled harmonic vibrations, each in one conformer. The entropy of modes under about 100 cm⁻¹ is damped by Grimme's formula. All the methods share these terms.", "rates": "Transition-state theory from the free reactants over each saddle, with Eckart's tunnelling. That is in series with their meeting, as hard spheres 5 Å across, and with the products' parting, by detailed balance with such a meeting (or for a single product, with its falling apart at kT/h). They're forward rates, in the limit of high pressure, with any complex in a steady state. An error of 10 kJ/mol changes one eightfold at 300 °C. The shared entropies' error can be tenfold too, and isn't in the spread."}, "known_errors": ["Against measurements on small molecules, ωB97M-V missed three of our five marks. Its reaction enthalpies are off by 7 kJ/mol on average (8%) in 27 cases with no transition metal, which passed, and by 20 (24%) in 14 with one, which missed. Its 16 rates of abstraction are off threefold on average, which passed. Its 12 other rates are off twentyfold, and their changes between like cases by 106%, which missed. The worst are its only two of transition metals: Ti(NMe2)4 with NH3 is ten million times too slow, for no known reason, and Fe(CO)4 with H2, which changes spin, 20,000 times too fast. Its 20 activation energies are off by 7 kJ/mol (42%), which missed. In that order CCSD(T), which lacks that Ti case, is off by 6%, 16%, elevenfold, eightfold and 21%. Four more cases have no calculated rate. Nearly all the rates are of silanes and germanes, and none is of Mo, W, Ru, Rh or Ir, nor of an exchange between centres, a silylation, an addition to an oxo or a transfer of O.", "In 47 random cases with a rate, most of them small, a separate search from other random starts gave one over ten times higher in 1 (2%), by 300,000 times, and over ten times lower in 2.", "DFT refines only the potential's lowest saddle for a stage, unless that fails. "], "molecules": {"Ni(tmeda)ClF": {"spin": "triplet", "reacting_bonds": ["Ni–Cl 2.21 Å, order 0.84"], "charges_e": ["Ni +0.32"], "dipole_D": 7.24, "symmetry_number": 1}, "HF": {"spin": "singlet", "reacting_bonds": ["H–F 0.93 Å, order 0.97"], "dipole_D": 1.9, "symmetry_number": 1}, "Ni(tmeda)F2": {"spin": "triplet", "reacting_bonds": ["Ni–F 1.85 Å, order 0.68"], "charges_e": ["Ni +0.36"], "dipole_D": 6.29, "symmetry_number": 2}, "HCl": {"spin": "singlet", "reacting_bonds": ["H–Cl 1.28 Å, order 0.99"], "dipole_D": 1.26, "symmetry_number": 1}}, "reaction_enthalpy_at_298_K_kJ_mol": {"ωB97M-V": 58.5, "PW6B95-D3(BJ)": 59.0, "PBE0-D3(BJ)": 64.1, "r²SCAN-D4": 57.7, "range": "6.4 kJ/mol, 11% of their mean size", "signs": "agree"}, "of_which_zero_point_kJ_mol": -6.1, "reaction_entropy_at_298_K_J_mol_K": 3.0, "ωB97M-V_reaction_free_energy_at_1_bar_kJ_mol": {"100 °C": 57.3, "200 °C": 56.9, "300 °C": 56.5, "400 °C": 56.1}, "paths": [{"whole_spin": "triplet", "tries": 72, "path": "The lowest found. A lower one may exist.", "stages": [{"no_barrier": "On the potential the free products can fall together into the reactants' complex with no barrier. ωB97X-D3(BJ) single points at 24 places on that approach, from +3 to -122 kJ/mol over those molecules in their lowest spins, show none over 4 kJ/mol, though one between two of them wouldn't show, and that functional and basis tend to bind more than ωB97M-V does."}], "lowest_complexes_found": [{"what": "the reactants' complex", "enthalpy_over_the_free_reactants_at_298_K_kJ_mol": {"ωB97M-V": -72.8, "PW6B95-D3(BJ)": -71.6, "PBE0-D3(BJ)": -75.3, "r²SCAN-D4": -78.3, "range": "6.7 kJ/mol, 9% of their mean size", "signs": "agree"}, "entropy_at_298_K_J_mol_K": -139.9, "parting": ["Ni–Cl 2.20 Å, order 0.88", "H–F 0.99 Å, order 0.80"], "forming": ["Ni–F 3.72 Å, order 0.00", "H–Cl 5.06 Å, order 0.00"], "other_bonds_between_the_two": ["F–H 1.41 Å, order 0.21"], "charge_on_the_first_reactants_atoms_e": 0.16, "spin_on_them": 2.0}]}], "rates": {"no_saddle": "The methods enter only by the reaction's free energy, so their agreement says nothing of the rate's error.", "°C": [100, 200, 300, 400], "log10_rate_constant_cm3_per_molecule_and_s": {"ωB97M-V": [-17.4, -15.6, -14.5, -13.6], "PW6B95-D3(BJ)": [-17.5, -15.7, -14.5, -13.7], "PBE0-D3(BJ)": [-18.2, -16.3, -15.0, -14.1], "r²SCAN-D4": [-17.3, -15.5, -14.4, -13.6], "range": [0.9, 0.8, 0.6, 0.5]}, "ωB97M-V_log10_chance_per_collision": [-8.1, -6.4, -5.3, -4.5], "ωB97M-V_limited_at_300_°C_by": "the products' parting, so this is only a ceiling, and the need to line up can make the real rate far lower"}, "run_times": ["search over shapes, conformers and spins, with the learned potential OrbMol-v2, 2 runs (27 atoms): 121 to 143 s each on 16 vCPUs (AMD EPYC).", "ωB97X-D3(BJ) relaxations and vibrations, and single points in four functionals, in PySCF, 2 runs (27 atoms): 5,239 to 9,401 s each on 16 vCPUs (AMD EPYC).", "search over shapes, conformers and spins, with the learned potential OrbMol-v2, 2 runs (2 atoms): 10 to 12 s each on 4 vCPUs (AMD EPYC).", "ωB97X-D3(BJ) relaxations and vibrations, and single points in four functionals, in PySCF, 2 runs (2 atoms): 8 to 10 s each on 4 vCPUs (AMD EPYC).", "search for a reaction's path, with the learned potential OrbMol-v2 (29 atoms): 1,368 s on 16 vCPUs (AMD EPYC).", "ωB97X-D3(BJ) single points along a path, in PySCF (29 atoms): 3,677 s on 16 vCPUs (AMD EPYC).", "ωB97X-D3(BJ) relaxation of a complex, its vibrations, and single points in four functionals, in PySCF (29 atoms): 7,557 s on 16 vCPUs (AMD EPYC)."]}